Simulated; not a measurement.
{"series": "Re clusters on α-cristobalite SiO₂(101) with 2.4 OSiMe₃ and 2.4 OH per nm²", "what_changes": "the number of atoms", "about": "These values are gathered from the members' own records, and the series may have further members that aren't given here. A pair of members is compared in the methods that have both. The methods disagree on it if two put it in opposite orders, each by more than any stated margin, and it's otherwise too close to tell if one is within that margin. Signs are counted likewise. A percentage is null where the mean size is within the margin. Agreement between methods doesn't show that they're right.", "quantities": [{"quantity": "heaped less flat, for the whole cluster (positive if flat is lower), in eV", "methods_and_checks": ["Slab DFT in our DFT code, on the lowest flat and heaped clusters that a search with learned potentials and DFT found. Each semilocal method relaxed those, and any hybrid's or VASP's values are single points. A positive binding is a gain. One that breaks or much stretches a bond of the slab counts as reacted, and is used only where no other was found, or where most clusters react. A cluster is heaped if an atom sits on top of others, or stands over 1.2 Å above one and clearly further from the slab, so an upright one counts. Any other is called flat, and can be tilted, puckered or even three-dimensional. Either may be a saddle. This method missed our own marks against measurements. In r²SCAN+rVV10, dimers' binding on metals had a median error of 47% (0.09 eV; always guessing the measured median gives 34%), too strong in 6 of 14, with the right sign in 10 of 11 changes over 0.1 eV. Lone atoms' binding, nearly all on metals, had a median error of 26% (0.53 eV; always guessing the measured median gives 15%), too strong in 21 of 26, with the right sign in 48 of 62 changes over 0.1 eV. Whether the flat cluster of six is the lower gave the observed wetting in 50 of 59 pairs, and wrongly said 'wets' in 9 and 'does not wet' in 0, while guessing that metals alone are wetted gets 50. No nitride, silica or passivated face was among these. The search can miss a form's lowest cluster, and the slab, its mesh or a sheet's cell can be too small. A search of twice the effort from another seed, on 25 random pairs whose surface mostly stays intact, ended over 0.1 eV lower for 8 of 129 structures and as much higher for 1 (by at most 1.2 eV, or 11% of that one's binding against free atoms). It found 6 forms that the first hadn't, and missed 3. With a denser mesh (and a metal one layer thicker) or a wider sheet, the binding per atom of 12 clusters of four against free atoms moved by at most 0.09 eV (2%). Heaped less flat moved by at most 0.11 eV (10% of its mean size), but for one case whose new search missed the lowest heap, by 2.0 eV."], "members": [{"member": "2 atoms", "note": "A reacted structure lies 4.0 eV lower in r²SCAN+rVV10. Its own record lists doubts.", "r²SCAN+rVV10": -0.36, "PBEsol": -0.6, "rev-vdW-DF2": -0.52, "HSE06+D3(BJ)": -0.44}, {"member": "3 atoms", "note": "A reacted structure lies 3.2 eV lower in r²SCAN+rVV10. Its own record lists doubts.", "r²SCAN+rVV10": 0.04}]}, {"quantity": "binding of the last atom, against a lone adatom, in eV", "methods_and_checks": ["Slab DFT in our DFT code, on the lowest flat and heaped clusters that a search with learned potentials and DFT found. Each semilocal method relaxed those, and any hybrid's or VASP's values are single points. A positive binding is a gain. One that breaks or much stretches a bond of the slab counts as reacted, and is used only where no other was found, or where most clusters react. A cluster is heaped if an atom sits on top of others, or stands over 1.2 Å above one and clearly further from the slab, so an upright one counts. Any other is called flat, and can be tilted, puckered or even three-dimensional. Either may be a saddle. This method missed our own marks against measurements. In r²SCAN+rVV10, dimers' binding on metals had a median error of 47% (0.09 eV; always guessing the measured median gives 34%), too strong in 6 of 14, with the right sign in 10 of 11 changes over 0.1 eV. Lone atoms' binding, nearly all on metals, had a median error of 26% (0.53 eV; always guessing the measured median gives 15%), too strong in 21 of 26, with the right sign in 48 of 62 changes over 0.1 eV. Whether the flat cluster of six is the lower gave the observed wetting in 50 of 59 pairs, and wrongly said 'wets' in 9 and 'does not wet' in 0, while guessing that metals alone are wetted gets 50. No nitride, silica or passivated face was among these. The search can miss a form's lowest cluster, and the slab, its mesh or a sheet's cell can be too small. A search of twice the effort from another seed, on 25 random pairs whose surface mostly stays intact, ended over 0.1 eV lower for 8 of 129 structures and as much higher for 1 (by at most 1.2 eV, or 11% of that one's binding against free atoms). It found 6 forms that the first hadn't, and missed 3. With a denser mesh (and a metal one layer thicker) or a wider sheet, the binding per atom of 12 clusters of four against free atoms moved by at most 0.09 eV (2%). Heaped less flat moved by at most 0.11 eV (10% of its mean size), but for one case whose new search missed the lowest heap, by 2.0 eV."], "members": [{"member": "2 atoms", "note": "A reacted structure lies 4.0 eV lower in r²SCAN+rVV10. Its own record lists doubts.", "r²SCAN+rVV10": 3.64, "PBEsol": 5.38, "rev-vdW-DF2": 4.69, "HSE06+D3(BJ)": 2.61}, {"member": "3 atoms", "note": "A reacted structure lies 3.2 eV lower in r²SCAN+rVV10. Its own record lists doubts.", "r²SCAN+rVV10": 3.85}, {"member": "4 atoms", "note": "Its flat form's atoms differ in height by 0.8 Å, so that form isn't a level layer. A reacted structure lies 4.9 eV lower in r²SCAN+rVV10. Its own record lists doubts.", "r²SCAN+rVV10": 5.18}, {"member": "5 atoms", "note": "Its flat form's atoms differ in height by 1.1 Å, so that form isn't a level layer. A reacted structure lies 3.5 eV lower in r²SCAN+rVV10. Its own record lists doubts.", "r²SCAN+rVV10": 4.6, "rev-vdW-DF2": 5.19}, {"member": "6 atoms", "note": "In r²SCAN+rVV10 the lone adatom has sunk into the surface, while 5 of the 6 atoms of the cluster that the energies use lie over 1.5 Å higher. So its bindings against lone adatoms include the cost of bringing those up, and don't say how atoms bind when they meet on top of the surface. A reacted structure lies 2.7 eV lower in r²SCAN+rVV10. Its own record lists doubts.", "r²SCAN+rVV10": 6.74, "rev-vdW-DF2": 7.06}], "agreement": {"margin": 0.05, "all methods": {"on_each_member's_sign": {"agree": 3, "disagree": 0}, "on_each_pair's_order": {"agree": 3, "disagree": 0}}, "rev-vdW-DF2 against r²SCAN+rVV10": {"on_each_member's_sign": {"agree": 3, "disagree": 0}, "on_each_pair's_order": {"agree": 3, "disagree": 0}, "mean_difference": 0.653, "mean_absolute_difference_as_percent_of_the_mean_size": 13.1, "mean_absolute_difference_in_changes_between_members_as_percent_of_their_mean_size": 23.5}}}, {"quantity": "energy per atom over the bulk metal, in eV", "methods_and_checks": ["Slab DFT in our DFT code, on the lowest flat and heaped clusters that a search with learned potentials and DFT found. Each semilocal method relaxed those, and any hybrid's or VASP's values are single points. A positive binding is a gain. One that breaks or much stretches a bond of the slab counts as reacted, and is used only where no other was found, or where most clusters react. A cluster is heaped if an atom sits on top of others, or stands over 1.2 Å above one and clearly further from the slab, so an upright one counts. Any other is called flat, and can be tilted, puckered or even three-dimensional. Either may be a saddle. This method missed our own marks against measurements. In r²SCAN+rVV10, dimers' binding on metals had a median error of 47% (0.09 eV; always guessing the measured median gives 34%), too strong in 6 of 14, with the right sign in 10 of 11 changes over 0.1 eV. Lone atoms' binding, nearly all on metals, had a median error of 26% (0.53 eV; always guessing the measured median gives 15%), too strong in 21 of 26, with the right sign in 48 of 62 changes over 0.1 eV. Whether the flat cluster of six is the lower gave the observed wetting in 50 of 59 pairs, and wrongly said 'wets' in 9 and 'does not wet' in 0, while guessing that metals alone are wetted gets 50. No nitride, silica or passivated face was among these. The search can miss a form's lowest cluster, and the slab, its mesh or a sheet's cell can be too small. A search of twice the effort from another seed, on 25 random pairs whose surface mostly stays intact, ended over 0.1 eV lower for 8 of 129 structures and as much higher for 1 (by at most 1.2 eV, or 11% of that one's binding against free atoms). It found 6 forms that the first hadn't, and missed 3. With a denser mesh (and a metal one layer thicker) or a wider sheet, the binding per atom of 12 clusters of four against free atoms moved by at most 0.09 eV (2%). Heaped less flat moved by at most 0.11 eV (10% of its mean size), but for one case whose new search missed the lowest heap, by 2.0 eV."], "members": [{"member": "2 atoms", "note": "A reacted structure lies 4.0 eV lower in r²SCAN+rVV10. Its own record lists doubts.", "r²SCAN+rVV10": 5.7, "PBEsol": 5.84, "rev-vdW-DF2": 5.46}, {"member": "3 atoms", "note": "A reacted structure lies 3.2 eV lower in r²SCAN+rVV10. Its own record lists doubts.", "r²SCAN+rVV10": 5.02}, {"member": "4 atoms", "note": "Its flat form's atoms differ in height by 0.8 Å, so that form isn't a level layer. A reacted structure lies 4.9 eV lower in r²SCAN+rVV10. Its own record lists doubts.", "r²SCAN+rVV10": 4.35, "PBEsol": 4.35, "rev-vdW-DF2": 4.22}, {"member": "5 atoms", "note": "Its flat form's atoms differ in height by 1.1 Å, so that form isn't a level layer. A reacted structure lies 3.5 eV lower in r²SCAN+rVV10. Its own record lists doubts.", "r²SCAN+rVV10": 4.06, "rev-vdW-DF2": 3.9}, {"member": "6 atoms", "note": "A reacted structure lies 2.7 eV lower in r²SCAN+rVV10. Its own record lists doubts.", "r²SCAN+rVV10": 3.51, "PBEsol": 3.51, "rev-vdW-DF2": 3.38}], "agreement": {"margin": 0.04, "all methods": {"on_each_member's_sign": {"agree": 4, "disagree": 0}, "on_each_pair's_order": {"agree": 6, "disagree": 0}}, "rev-vdW-DF2 against r²SCAN+rVV10": {"on_each_member's_sign": {"agree": 4, "disagree": 0}, "on_each_pair's_order": {"agree": 6, "disagree": 0}, "mean_difference": -0.165, "mean_absolute_difference_as_percent_of_the_mean_size": 3.7, "mean_absolute_difference_in_changes_between_members_as_percent_of_their_mean_size": 5.2}, "PBEsol against r²SCAN+rVV10": {"on_each_member's_sign": {"agree": 3, "disagree": 0}, "on_each_pair's_order": {"agree": 3, "disagree": 0}, "mean_difference": 0.0467, "mean_absolute_difference_as_percent_of_the_mean_size": 1.0, "mean_absolute_difference_in_changes_between_members_as_percent_of_their_mean_size": 6.4}}}]}